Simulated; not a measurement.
{"formula": "Y6RuIr5", "space_group": "Immm", "property": "orbital make-up of the electronic states", "method": {"name": "r²SCAN, with Löwdin's projections of the states", "program": "our DFT code", "known_error": "In our tests on 61 crystals, our DFT code and VASP agreed within 0.05 eV on a centre and 1 point on a share nine times in ten, but another choice of orbitals often changes a share by 10 to 60% of itself, and typically moves a centre by 0.1 eV, or by 0.3 for an early metal's d and 0.7 for a metal's p."}, "notes": ["Our DFT code projects the states on free atoms' orbitals, made orthogonal by Löwdin's method, and our own script averages over energy, so counts and shares are approximate.", "A shell's centre is the mean energy of the middle 80% of its filled states, over all its element's atoms, and its marks are the means around their 10% and 90% points. Its count includes its share of the bonds, so a formally empty shell has one too.", "Energies are from the Fermi level, and states are counted down to −12 eV, or −17 for Y 4d. A shell may have gaps between its marks, so its centre is a mean and needn't be a level. Weight in a distant band can pull a mark far out, and the centre too.", "Densities of states are of both spins, and are converged to about 5%, except beside narrow peaks and in dips. Those at the Fermi level are averaged over about 0.1 eV, so beside a steep edge they take in its tail.", "The rest of the states lies in shells that aren't named, such as most elements' outer s, or in no orbital, as between the atoms. Most metals' empty p shells aren't projected on, so their neighbours' counts and shares take in part of that weight.", "The d shell of Y is wide enough to take in part of the neighbours' states, so its weight in the filled states and at the Fermi level can be too high.", "These states are calculated without spin–orbit coupling, which would split Ir 5d."], "values": {"filled_shells": {"Y 4d": {"electrons_per_atom": 2.1, "centre_eV": -2.62, "lower_mark_eV": -4.3, "upper_mark_eV": -0.8}, "Ru 4d": {"electrons_per_atom": 7.5, "centre_eV": -1.64, "lower_mark_eV": -3.1, "upper_mark_eV": -0.9}, "Ir 5d": {"electrons_per_atom": 8.1, "centre_eV": -2.48, "lower_mark_eV": -3.6, "upper_mark_eV": -1.3}}, "states_at_the_fermi_level_per_eV_per_atom": 0.3, "mean_states_per_eV_per_atom_in_ranges_from_the_fermi_level": {"−1.5 to 0 eV": 0.76, "−0.3 to 0 eV": 0.34, "0 to 0.3 eV": 0.31, "0 to 1.5 eV": 0.48}, "shares_at_the_fermi_level_percent": {"Ir 5d": 43, "Y 4d": 24, "Ru 4d": 10, "the rest": 22}, "states_at_the_fermi_level_per_eV_per_atom_of_its_element": {"Y 4d": 0.15, "Ru 4d": 0.38, "Ir 5d": 0.31}}, "structure": {"cell": {"a": 4.817, "b": 6.841, "c": 14.45}, "sites": [["Y", "4g", 0, 0.2497, 0], ["Y", "8l", 0, 0.2502, 0.3337], ["Ru", "2b", 0, 0.5, 0.5], ["Ir", "2c", 0.5, 0.5, 0], ["Ir", "4i", 0, 0, 0.1656], ["Ir", "4j", 0.5, 0, 0.3326]], "relaxed_in": "r²SCAN", "starting_structure": "a guess, made by putting other elements into another crystal's structure, and relaxing or resizing it with learned potentials"}, "ground_state": {"method": "r²SCAN", "program": "our DFT code", "energy_above_hull_meV_per_atom": 10, "magnetic_order": "none"}, "notes_on_the_results": {"notes": ["Within 1.5 eV of the Fermi level the density of states, per eV and atom and averaged over about 0.1 eV, is highest (1.58) at −1.30 eV. Within 1.5 eV of the Fermi level it is lowest (0.29) at +0.05 eV."]}, "run_times": {"this_property": ["Our DFT code, r²SCAN single point with density of states (12 atoms, 8×8×8 k-mesh, 15×15×15 k-mesh for the density of states): 72 s on 16 vCPUs (AMD EPYC)."]}}